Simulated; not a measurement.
{"formula": "Sr2SnI6", "space_group": "C2/m", "property": "effective masses", "method": {"name": "r²SCAN+rVV10 without spin–orbit coupling or phonons, as the bare bands' conductivity masses, averaged over each edge's carriers at 300 K", "program": "The DFT code and BoltzTraP2 26.3.1", "known_error": "In our tests against HSE06 with spin–orbit coupling, r²SCAN's mean masses were 8% off for the electrons of 12 semiconductors and 13% off for the holes of nine, which were mostly too light."}, "notes": ["A carrier's mass is the harmonic mean over directions.", "The distance to the next band is the least at one k-point, among the states within 0.1 eV of the edge.", "Spin–orbit coupling on its heavy atoms can change the masses markedly.", "Coordinates of k are in the reciprocal axes of the conventional cell.", "The remaining notes are on the crystal's structure and ground state.", "The gap of a halide in r²SCAN+rVV10 is typically 25 to 35% too narrow, by our tests.", "With spin–orbit coupling a gap in r²SCAN+rVV10 is usually too narrow, so it needn't be nearer the real one than the gap without."], "values": {"electron_mass_mₑ": 0.72, "electron_masses_by_direction_mₑ": {"along b": 0.27, "at 3° from the normal to the ab plane": 2.3, "at 3° from a": 16}, "electron_mass_within_layers_mₑ": 0.51, "electron_density_of_states_mass_mₑ": 1.7, "effective_density_of_conduction_states_at_300_K_per_cm3": 5.7e+19, "conduction_bottom_at": "zone-boundary point k = (1, 0, −0.5)", "distance_to_the_next_conduction_band_eV": 0.7, "hole_mass_mₑ": 1.3, "hole_masses_by_direction_mₑ": {"along b": 0.96, "at 2° from the normal to the ab plane": 1.4, "at 2° from a": 1.8}, "hole_mass_within_layers_mₑ": 1.2, "hole_density_of_states_mass_mₑ": 1.9, "effective_density_of_valence_states_at_300_K_per_cm3": 6.4e+19, "valence_top_at": "near k = (1, 0.21, −0.5)", "distance_to_the_next_valence_band_eV": 0.89}, "structure": {"cell": {"a": 19.374, "b": 4.664, "c": 8.842, "beta": 98.1}, "sites": [["Sr", "4i", 0.334, 0, 0.6726], ["Sn", "2a", 0, 0, 0], ["I", "4i", 0.166, 0, 0.0682], ["I", "4i", 0.1635, 0, 0.5857], ["I", "4i", 0.4958, 0, 0.2477]], "relaxed_in": "r²SCAN+rVV10", "starting_structure": "a guess, made by putting other elements into another crystal's structure, and relaxing or resizing it with learned potentials"}, "ground_state": {"method": "r²SCAN+rVV10", "program": "dft", "energy_above_hull_meV_per_atom": 12, "magnetic_order": "none"}, "run_times": {"this_property": ["r²SCAN+rVV10 single point with band energies, 6 runs (9 atoms, 25 k-points): from 7 s (bands at 48 k-points) to 29 s (bands at 320 k-points) on 16 vCPUs (Intel Xeon), summing to 1.9 min.", "BoltzTraP2, band interpolation and Boltzmann transport (9 atoms, 2 bands, 705 irreducible k-points): 30 s on 4 vCPUs (AMD EPYC).", "Together these used 32 vCPU-minutes."]}}